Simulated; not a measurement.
{"material": "P6₃/mmc Ru(0001) on Pnnm PtO₂(110)", "family": "metals on semiconductors and insulators", "design": {"substrate": "PtO2", "film": "Ru", "fit": 1}, "method": "One abrupt interface between two stoichiometric slabs in vacuum, at 0 K, with the film strained to the substrate. Indices are on the axes of each space group's standard setting. Each crystal was relaxed beforehand in r²SCAN+rVV10 in VASP. The learned potential PET-MAD ranked its faces and endings, and with D3 chose the arrangement, and but for magnetic metals and some other magnets set the film's thinning and inner displacements and each slab's far face, which DFT holds as they are. r²SCAN+rVV10 in our DFT code (PAW, 480 eV, dipole correction) relaxed up to 6 Å on each side of the interface, and the same atoms of each slab alone, for up to three pairs of endings. The values are those of the pair with the highest work of separation less the cost of its two cuts, which is the potential's less what the bare slabs gain in DFT. Band edges are those of the unstrained bulk crystals in HSE06, plus any spin–orbit shift from r²SCAN in VASP, lined up by the atoms' potentials in each slab's middle, and followed to the interface along any field there.", "check_against_measurements": {"summary": "The barriers were compared with published measurements on 249 pairs, whatever face was measured and with a pair's two barriers related by its measured gap, and were 0.45 eV off for electrons and 0.53 for holes (root mean square), with the largest misses on wide gaps. Their differences between two substrates under one metal beat predicting none, though for electrons only narrowly without the gaps of over 5 eV, but those between two metals on one substrate didn't: they were 0.44 eV off against 0.38, though 70% of those measured at 0.2 eV or more had the right sign. The works were compared with those of 62 pairs, mostly from liquid drops on ceramics or glass and then raised by 28% (the median by which the solid metals' calculated surface energies exceed their liquids' measured surface tensions), and were 0.76 J/m² too high on average, most of all on nitrides, SiC and diamond, and their differences were worse than predicting none (1.04 against 0.54 J/m²). The dipole is unchecked. Where two metals' barriers were calculated to differ by 0.65 eV or more, the measured difference was typically a third of that, so a ranking of metals is the calculation's, and may not hold in real contacts. The 25 electron barriers that were calculated at 0.6 eV or less, with 1.5 eV or more for holes, were 0.5 eV too low on average. About a fifth of the library was added after this comparison: most of its magnets, ordered alloys and semimetals, every crystal of over 24 atoms, and those with Pr, Nd or a noble gas. Eleven electron barriers with those metals, seven of them Cr's, were then 0.77 eV off, or 0.43 without Cr on BN, which was 2.2 eV too low. Three more were stopped unfinished.", "properties": {"electron barrier": {"bar": "missed, with an error in a change of substrate of 0.63 eV, against a bar of 0.40 and 1.31 for predicting no change", "least_change_taken_as_resolved": "0.65 eV"}, "hole barrier": {"bar": "missed, with an error in a change of substrate of 0.80 eV, against a bar of 0.40 and 1.71 for predicting no change", "least_change_taken_as_resolved": "0.8 eV"}}, "failed": {"a barrier's change between two metals on one substrate": "an error of 0.44 eV, against a bar of 0.40 and 0.38 for predicting no change", "work of separation": "an error in a change of 1.04 J/m², against a bar of 0.45 and 0.54 for predicting no change"}}, "known_limit": "Against measurements of liquid metals on crystals with a gap, this method's works of separation did worse than predicting no change. They are those of ideal, clean faces, and can be many times the measured ones, above all on diamond, SiC and nitrides.", "warnings": ["Nothing tests how far the two crystals would react in time, or whether this interface could be grown. Other faces, endings or oxygen contents can give very different values."], "caution": "Some of these results are doubtful; see the notes after them.", "substrate": {"formula": "PtO2", "space_group": "Pnnm", "lattice_lengths_A": [4.501, 4.525, 3.154], "face": "(110)", "cells_in_the_ending": 1, "outer_planes_before_relaxing": "O, O at 0.9 Å, Pt₂ at 1.2 Å, O at 1.5 Å", "on_the_relaxed_bare_face": "each element's outermost atom lies at a depth of 0.0 Å for O and 1.2 Å for Pt", "hse06_gap_eV": 2.11, "r2scan_rvv10_gap_without_spin_orbit_coupling_eV": 0.87, "spin_orbit_coupling_included": true, "bare_ionisation_energy_eV": 8.44, "bare_electron_affinity_eV": 6.33}, "film": {"formula": "Ru", "space_group": "P6_3/mmc", "lattice_lengths_A": [2.699, 2.699, 4.267], "face": "(0001)", "cells_in_the_ending": 1, "outer_planes_before_relaxing": "Ru, Ru at 2.1 Å", "note": "The lattice lengths are the unstrained crystal's, and the bare levels the strained film's.", "bare_work_function_eV": 5.21}, "fit": "10 cells of Ru(0001) on 3 of PtO₂(110), with [5-4-10] along [1-11], in 60.4 Å² and 186 atoms; the film is strained by −0.2% and −4.1% in the plane and +1.2% along its normal", "values": {"electron_barrier_eV": 0.99, "hole_barrier_eV": 1.12, "work_of_separation_J_per_m2": 3.27, "shortest_distance_across_A": 1.96, "interface_dipole_eV": -2.11}, "standard_errors": {}, "definitions": {"electron_barrier_eV": "The substrate's conduction edge less the Fermi level.", "hole_barrier_eV": "The Fermi level less the substrate's valence edge.", "work_of_separation_J_per_m2": "The energy to part the interface into two relaxed slabs, with the film still strained.", "shortest_distance_across_A": "The shortest distance between an atom of the substrate and one of the film.", "interface_dipole_eV": "How far joining raises the film's levels against the substrate's, from where a common vacuum level puts them."}, "search": ["the learned potential PET-MAD, with D3's dispersion, relaxed 32 placings, and has a work of separation of 3.05 J/m² for this one", "PtO₂ ends, before relaxing and in one cell of its face, in O, O at 0.9 Å, Pt₂ at 1.2 Å, O at 1.5 Å", "Ru ends, before relaxing and in one cell of its face, in Ru, Ru at 2.1 Å"], "other_endings": [], "bonding": "shortest distance across 1.96 Å (Ru–O, the film's atom first); contacts within 1.17 times their covalent radii and 0.7 Å of both atoms' shortest: Ru–O 13.2 per nm² at 1.96–2.40 Å, Ru–Pt 6.6 per nm² at 2.70–2.97 Å", "structure": {"cell_A": [[3.154, 6.383, 0.0], [-6.309, 6.383, 0.0], [0.0, 0.0, 48.0]], "symbols": "O O Pt Pt O O O O Pt Pt O O O O Pt Pt O O O O Pt Pt O O O O Pt Pt O O O O Pt Pt O O O O Pt Pt O O O O Pt Pt O O O O Pt Pt O O O O Pt Pt O O O O Pt Pt O O O O Pt Pt O O O O Pt Pt O O O O Pt Pt O O O O Pt Pt O O O O Pt Pt O O O O Pt Pt O O O O Pt Pt O O O O Pt Pt O O O O Pt Pt O O O O Pt Pt O O Ru Ru Ru Ru Ru Ru Ru Ru Ru Ru Ru Ru Ru Ru Ru Ru Ru Ru Ru Ru Ru Ru Ru Ru Ru Ru Ru Ru Ru Ru Ru Ru Ru Ru Ru Ru Ru Ru Ru Ru Ru Ru Ru Ru Ru Ru Ru Ru Ru Ru Ru Ru Ru Ru Ru Ru Ru Ru Ru Ru", "substrate_atoms": 126, "positions_from_the_learned_potential_A": [[-3.16, 9.55, 7.06], [-4.73, 5.24, 7.98], [-0.0, 0.07, 8.26], [-1.58, 9.65, 8.26], [-1.58, 7.67, 8.27], [-3.16, 9.81, 9.52], [-3.15, 12.42, 10.25], [-1.58, 8.29, 11.15], [-3.16, 9.51, 11.47], [-4.73, 6.32, 11.47], [-1.58, 10.72, 11.78], [-3.15, 6.62, 12.68], [-3.15, 9.18, 13.45], [-4.73, 5.1, 14.34], [-3.15, 12.7, 14.66], [-1.58, 9.51, 14.66], [-1.58, 7.53, 14.98], [-3.15, 9.83, 15.87], [-3.15, 12.39, 16.64], [-1.58, 8.31, 17.53], [-3.15, 9.52, 17.85], [-4.73, 6.33, 17.85], [-1.58, 10.74, 18.17], [-3.15, 6.66, 19.06], [-3.15, 9.22, 19.83], [-4.73, 5.14, 20.73], [-3.15, 12.73, 21.04], [-1.58, 9.54, 21.04], [-1.58, 7.56, 21.36], [-3.15, 9.87, 22.26], [-3.15, 12.42, 23.02], [-1.58, 8.3, 23.94], [-3.15, 9.52, 24.23], [-4.73, 6.33, 24.24], [-1.58, 10.74, 24.55], [-3.15, 6.56, 25.46], [-3.16, 9.14, 26.21], [-4.73, 5.08, 27.17], [-3.15, 6.24, 27.62], [-1.59, 9.48, 27.43], [-1.55, 7.49, 28.06], [-3.24, 9.58, 28.72], [-0.0, 3.17, 7.06], [1.58, 5.24, 7.98], [-0.0, 6.45, 8.26], [1.57, 3.27, 8.26], [-4.73, 7.67, 8.27], [-0.0, 3.43, 9.52], [0.0, 6.04, 10.25], [-4.73, 8.29, 11.15], [-0.0, 3.13, 11.47], [1.58, 6.32, 11.47], [1.58, 4.34, 11.78], [0.0, 0.24, 12.68], [0.0, 2.8, 13.45], [1.58, 5.1, 14.34], [-0.0, 6.32, 14.66], [-4.73, 9.51, 14.66], [-4.73, 7.53, 14.98], [-0.0, 3.45, 15.87], [0.0, 6.01, 16.64], [-4.73, 8.31, 17.53], [0.0, 3.14, 17.85], [1.58, 6.33, 17.85], [1.58, 4.35, 18.17], [0.0, 0.28, 19.06], [-0.0, 2.83, 19.83], [1.58, 5.14, 20.73], [0.0, 6.35, 21.04], [-4.73, 9.54, 21.04], [-4.73, 7.56, 21.36], [0.0, 3.48, 22.26], [0.0, 6.04, 23.02], [-4.73, 8.3, 23.94], [0.0, 3.14, 24.21], [1.58, 6.33, 24.25], [1.58, 4.35, 24.55], [-0.0, 0.16, 25.46], [0.01, 2.75, 26.16], [1.58, 5.08, 27.19], [-3.13, 12.63, 27.65], [-4.75, 9.48, 27.37], [-4.71, 7.51, 27.96], [-0.05, 3.37, 28.61], [-0.0, 9.55, 7.06], [-1.58, 5.24, 7.98], [-3.16, 6.45, 8.26], [-1.58, 3.27, 8.26], [1.57, 7.67, 8.27], [-3.16, 3.43, 9.52], [-3.15, 6.04, 10.25], [-1.58, 1.91, 11.15], [-0.0, 9.51, 11.47], [-1.58, 6.32, 11.47], [-1.58, 4.34, 11.78], [0.0, 6.62, 12.68], [0.0, 9.18, 13.45], [-1.58, 5.1, 14.34], [-3.15, 6.32, 14.66], [-1.58, 3.12, 14.66], [1.58, 7.53, 14.98], [-3.15, 3.45, 15.87], [-3.15, 6.01, 16.64], [-1.58, 1.93, 17.53], [0.0, 9.52, 17.85], [-1.58, 6.33, 17.85], [-1.58, 4.35, 18.17], [0.0, 6.66, 19.06], [0.0, 9.22, 19.83], [-1.58, 5.14, 20.73], [-3.15, 6.35, 21.04], [-1.58, 3.16, 21.04], [1.58, 7.56, 21.36], [-3.15, 3.48, 22.26], [-3.15, 6.04, 23.02], [-1.58, 1.92, 23.94], [-0.01, 9.52, 24.22], [-1.58, 6.33, 24.25], [-1.58, 4.35, 24.54], [0.0, 6.56, 25.48], [-0.03, 9.14, 26.18], [-1.57, 5.07, 27.14], [0.0, 6.22, 27.64], [-1.58, 3.08, 27.34], [1.57, 7.47, 28.03], [-3.08, 3.42, 28.55], [-3.58, 4.1, 40.94], [-1.89, 10.04, 38.86], [-3.58, 4.1, 36.69], [-1.89, 10.03, 34.56], [-3.57, 4.11, 32.43], [-1.89, 10.07, 30.37], [-4.21, 6.66, 40.94], [-5.67, 6.21, 38.86], [-4.21, 6.65, 36.69], [-5.67, 6.21, 34.56], [-4.2, 6.64, 32.37], [-5.69, 6.21, 30.3], [-2.32, 8.57, 40.94], [-3.78, 8.12, 38.86], [-2.32, 8.56, 36.69], [-3.77, 8.12, 34.55], [-2.32, 8.54, 32.37], [-3.78, 8.14, 30.27], [-0.43, 0.91, 40.94], [1.27, 6.85, 38.86], [-0.42, 0.91, 36.69], [1.26, 6.84, 34.55], [-0.44, 0.88, 32.38], [1.29, 6.9, 30.16], [-4.84, 9.21, 40.94], [0.01, 2.38, 38.86], [-4.84, 9.2, 36.69], [0.01, 2.37, 34.55], [-4.83, 9.19, 32.4], [0.0, 2.4, 30.39], [-2.95, 11.12, 40.94], [1.9, 4.29, 38.86], [-2.95, 11.12, 36.69], [1.89, 4.3, 34.54], [-2.94, 11.13, 32.4], [1.95, 4.33, 30.34], [-1.06, 3.46, 40.94], [-2.52, 3.02, 38.86], [-1.06, 3.46, 36.69], [-2.52, 3.0, 34.56], [-1.05, 3.47, 32.43], [-2.55, 3.05, 30.41], [0.84, 5.38, 40.94], [-0.62, 4.93, 38.86], [0.84, 5.37, 36.69], [-0.63, 4.94, 34.55], [0.82, 5.4, 32.32], [-0.58, 4.92, 30.16], [-1.69, 6.02, 40.94], [-3.15, 5.57, 38.86], [-1.69, 6.01, 36.69], [-3.14, 5.58, 34.56], [-1.68, 6.0, 32.3], [-3.18, 5.58, 30.23], [0.21, 7.93, 40.94], [-1.25, 7.49, 38.86], [0.21, 7.93, 36.69], [-1.26, 7.47, 34.54], [0.2, 7.89, 32.36], [-1.27, 7.47, 30.24]], "relaxed_positions_A": [[-3.16, 9.55, 7.06], [-4.73, 5.24, 7.98], [-0.0, 0.07, 8.26], [-1.58, 9.65, 8.26], [-1.58, 7.67, 8.27], [-3.16, 9.81, 9.52], [-3.15, 12.42, 10.25], [-1.58, 8.29, 11.15], [-3.16, 9.51, 11.47], [-4.73, 6.32, 11.47], [-1.58, 10.72, 11.78], [-3.15, 6.62, 12.68], [-3.15, 9.18, 13.45], [-4.73, 5.1, 14.34], [-3.15, 12.7, 14.66], [-1.58, 9.51, 14.66], [-1.58, 7.53, 14.98], [-3.15, 9.83, 15.87], [-3.15, 12.39, 16.64], [-1.58, 8.31, 17.53], [-3.15, 9.52, 17.85], [-4.73, 6.33, 17.85], [-1.58, 10.74, 18.17], [-3.15, 6.66, 19.06], [-3.15, 9.22, 19.83], [-4.73, 5.14, 20.73], [-3.15, 12.73, 21.04], [-1.58, 9.54, 21.04], [-1.58, 7.56, 21.36], [-3.15, 9.87, 22.26], [-3.15, 12.42, 23.02], [-1.57, 8.3, 23.92], [-3.15, 9.52, 24.23], [-4.73, 6.33, 24.24], [-1.57, 10.73, 24.55], [-3.15, 6.57, 25.45], [-3.14, 9.14, 26.2], [-4.72, 5.1, 27.14], [-3.14, 6.24, 27.64], [-1.57, 9.49, 27.4], [-1.55, 7.51, 28.06], [-3.19, 9.6, 28.7], [-0.0, 3.17, 7.06], [1.58, 5.24, 7.98], [-0.0, 6.45, 8.26], [1.57, 3.27, 8.26], [-4.73, 7.67, 8.27], [-0.0, 3.43, 9.52], [0.0, 6.04, 10.25], [-4.73, 8.29, 11.15], [-0.0, 3.13, 11.47], [1.58, 6.32, 11.47], [1.58, 4.34, 11.78], [0.0, 0.24, 12.68], [0.0, 2.8, 13.45], [1.58, 5.1, 14.34], [0.0, 6.32, 14.66], [-4.73, 9.51, 14.66], [-4.73, 7.53, 14.98], [0.0, 3.45, 15.87], [0.0, 6.01, 16.64], [-4.73, 8.31, 17.53], [0.0, 3.14, 17.85], [1.58, 6.33, 17.85], [1.58, 4.35, 18.17], [0.0, 0.28, 19.06], [0.0, 2.83, 19.83], [1.58, 5.14, 20.73], [0.0, 6.35, 21.04], [-4.73, 9.54, 21.04], [-4.73, 7.56, 21.36], [0.0, 3.48, 22.26], [0.0, 6.04, 23.02], [-4.72, 8.3, 23.92], [0.01, 3.13, 24.22], [1.58, 6.33, 24.24], [1.58, 4.35, 24.55], [0.0, 0.18, 25.45], [0.03, 2.75, 26.17], [1.6, 5.09, 27.17], [-3.12, 12.63, 27.65], [-4.73, 9.49, 27.36], [-4.7, 7.52, 27.96], [-0.02, 3.38, 28.59], [-0.0, 9.55, 7.06], [-1.58, 5.24, 7.98], [-3.16, 6.45, 8.26], [-1.58, 3.27, 8.26], [1.57, 7.67, 8.27], [-3.16, 3.43, 9.52], [-3.15, 6.04, 10.25], [-1.58, 1.91, 11.15], [-0.0, 9.51, 11.47], [-1.58, 6.32, 11.47], [-1.58, 4.34, 11.78], [0.0, 6.62, 12.68], [0.0, 9.18, 13.45], [-1.58, 5.1, 14.34], [-3.15, 6.32, 14.66], [-1.58, 3.12, 14.66], [1.58, 7.53, 14.98], [-3.15, 3.45, 15.87], [-3.15, 6.01, 16.64], [-1.58, 1.93, 17.53], [0.0, 9.52, 17.85], [-1.58, 6.33, 17.85], [-1.58, 4.35, 18.17], [0.0, 6.66, 19.06], [0.0, 9.22, 19.83], [-1.58, 5.14, 20.73], [-3.15, 6.35, 21.04], [-1.58, 3.16, 21.04], [1.58, 7.56, 21.36], [-3.15, 3.48, 22.26], [-3.15, 6.04, 23.02], [-1.57, 1.92, 23.92], [0.0, 9.52, 24.22], [-1.58, 6.33, 24.24], [-1.57, 4.34, 24.55], [0.0, 6.57, 25.46], [-0.01, 9.14, 26.18], [-1.56, 5.09, 27.13], [0.01, 6.23, 27.64], [-1.56, 3.1, 27.34], [1.58, 7.48, 28.03], [-3.09, 3.43, 28.53], [-3.61, 4.16, 40.97], [-1.92, 10.1, 38.89], [-3.61, 4.16, 36.72], [-1.92, 10.09, 34.55], [-3.61, 4.17, 32.43], [-1.94, 10.14, 30.39], [-4.24, 6.72, 40.97], [-5.7, 6.27, 38.89], [-4.24, 6.71, 36.72], [-5.7, 6.27, 34.55], [-4.24, 6.71, 32.38], [-5.73, 6.28, 30.31], [-2.35, 8.63, 40.97], [-3.81, 8.18, 38.89], [-2.35, 8.62, 36.72], [-3.81, 8.18, 34.54], [-2.34, 8.61, 32.38], [-3.8, 8.2, 30.31], [-0.46, 0.97, 40.97], [1.24, 6.91, 38.89], [-0.46, 0.97, 36.72], [1.23, 6.91, 34.54], [-0.46, 0.95, 32.4], [1.25, 6.96, 30.21], [-4.87, 9.27, 40.97], [-0.03, 2.44, 38.89], [-4.87, 9.26, 36.72], [-0.02, 2.44, 34.55], [-4.86, 9.26, 32.4], [-0.04, 2.46, 30.39], [-2.98, 11.18, 40.97], [1.87, 4.35, 38.89], [-2.98, 11.18, 36.72], [1.86, 4.35, 34.56], [-2.98, 11.2, 32.4], [1.9, 4.38, 30.38], [-1.09, 3.52, 40.97], [-2.55, 3.08, 38.89], [-1.09, 3.52, 36.72], [-2.55, 3.07, 34.55], [-1.08, 3.53, 32.43], [-2.59, 3.1, 30.41], [0.8, 5.44, 40.97], [-0.66, 4.99, 38.89], [0.8, 5.43, 36.72], [-0.65, 5.0, 34.54], [0.8, 5.45, 32.36], [-0.63, 4.99, 30.26], [-1.72, 6.08, 40.97], [-3.18, 5.63, 38.89], [-1.72, 6.07, 36.72], [-3.17, 5.63, 34.55], [-1.72, 6.06, 32.34], [-3.21, 5.65, 30.27], [0.17, 7.99, 40.97], [-1.29, 7.55, 38.89], [0.17, 7.99, 36.72], [-1.29, 7.54, 34.54], [0.18, 7.97, 32.37], [-1.3, 7.52, 30.28]], "largest_force_eV_per_A": 0.041}, "notes_on_the_results": {"warnings": ["The slab of PtO₂ carries a field, by which its levels are put 0.15 eV higher at the interface than in its middle. The values are less sure for that.", "Alone, the slab of PtO₂ has states deep in its gap, as a face that isn't fully reconstructed does. Its bare levels, the dipole and the work may therefore be far from a real surface's, and so may the line-up where the crystals hardly bond."]}, "run_times": ["structure search with the learned potential PET-MAD and D3 (186 atoms): 497 s on 16 vCPUs (AMD EPYC).", "r²SCAN+rVV10 potentials and edges of a bulk crystal in our DFT code (6 atoms): 5 s on 16 vCPUs (AMD EPYC).", "HSE06 band edges of a bulk crystal in our DFT code (6 atoms): 6 s on 16 vCPUs (AMD EPYC).", "r²SCAN+rVV10 relaxation of a slab in our DFT code, 3 runs (60 to 186 atoms): 47 to 664 s each on 16 vCPUs (Intel Xeon).", "r²SCAN+rVV10 single point of a slab in our DFT code (186 atoms): 820 s on 60 vCPUs (Intel Xeon).", "r²SCAN+rVV10 single point of a slab in our DFT code, 2 runs (60 to 126 atoms): 31 to 204 s each on 16 vCPUs (Intel Xeon)."]}